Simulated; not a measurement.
{"material": "P4₂/mnm CrO₂(110) on Fm-3m PbS(100)", "family": "metals on semiconductors and insulators", "design": {"substrate": "PbS", "film": "CrO2", "fit": 1}, "method": "One abrupt interface between two stoichiometric slabs in vacuum, at 0 K, with the film strained to the substrate. Indices are on the axes of each space group's standard setting. Each crystal was relaxed beforehand in r²SCAN+rVV10 in VASP. The learned potential PET-MAD ranked its faces and endings, and with D3 chose the arrangement, and but for magnetic metals and some other magnets set the film's thinning and inner displacements and each slab's far face, which DFT holds as they are. r²SCAN+rVV10 in our DFT code (PAW, 480 eV, dipole correction) relaxed up to 6 Å on each side of the interface, and the same atoms of each slab alone, for up to three pairs of endings. The values are those of the pair with the highest work of separation less the cost of its two cuts, which is the potential's less what the bare slabs gain in DFT. Band edges are those of the unstrained bulk crystals in HSE06, plus any spin–orbit shift, lined up by the atoms' potentials in each slab's middle, and followed to the interface along any field there. The spin–orbit shifts of PbS are HSE06's own, on that build. They're how far the whole zone's edges move, against the mean potential, when the coupling is turned on.", "check_against_measurements": {"summary": "The barriers were compared with published measurements on 249 pairs, whatever face was measured and with a pair's two barriers related by its measured gap, and were 0.45 eV off for electrons and 0.53 for holes (root mean square), with the largest misses on wide gaps. Their differences between two substrates under one metal beat predicting none, though for electrons only narrowly without the gaps of over 5 eV, but those between two metals on one substrate didn't: they were 0.44 eV off against 0.38, though 70% of those measured at 0.2 eV or more had the right sign. The works were compared with those of 62 pairs, mostly from liquid drops on ceramics or glass and then raised by 28% (the median by which the solid metals' calculated surface energies exceed their liquids' measured surface tensions), and were 0.76 J/m² too high on average, most of all on nitrides, SiC and diamond, and their differences were worse than predicting none (1.04 against 0.54 J/m²). The dipole is unchecked. Where two metals' barriers were calculated to differ by 0.65 eV or more, the measured difference was typically a third of that, so a ranking of metals is the calculation's, and may not hold in real contacts. The 25 electron barriers that were calculated at 0.6 eV or less, with 1.5 eV or more for holes, were 0.5 eV too low on average. About a fifth of the library was added after this comparison: most of its magnets, ordered alloys and semimetals, every crystal of over 24 atoms, and those with Pr, Nd or a noble gas. Eleven electron barriers with those metals, seven of them Cr's, were then 0.77 eV off, or 0.43 without Cr on BN, which was 2.2 eV too low. Three more were stopped unfinished.", "properties": {"electron barrier": {"bar": "missed, with an error in a change of substrate of 0.63 eV, against a bar of 0.40 and 1.31 for predicting no change", "least_change_taken_as_resolved": "0.65 eV"}, "hole barrier": {"bar": "missed, with an error in a change of substrate of 0.80 eV, against a bar of 0.40 and 1.71 for predicting no change", "least_change_taken_as_resolved": "0.8 eV"}}, "failed": {"a barrier's change between two metals on one substrate": "an error of 0.44 eV, against a bar of 0.40 and 0.38 for predicting no change", "work of separation": "an error in a change of 1.04 J/m², against a bar of 0.45 and 0.54 for predicting no change"}}, "known_limit": "Against measurements of liquid metals on crystals with a gap, this method's works of separation did worse than predicting no change. They are those of ideal, clean faces, and can be many times the measured ones, above all on diamond, SiC and nitrides. Our DFT code often warns that a k-mesh, which is shifted off Γ, lacks the crystal's symmetry. For 107 bulk crystals with that warning, the HSE06 gaps were within 0.1 eV of VASP's. Its effect on the slabs is untested.", "warnings": ["r²SCAN often makes a magnetic metal's moments too large, as it may CrO₂'s.", "Nothing tests how far the two crystals would react in time, or whether this interface could be grown. Other faces, endings or oxygen contents can give very different values."], "caution": "Some of these results are doubtful; see the notes after them.", "substrate": {"formula": "PbS", "space_group": "Fm-3m", "lattice_lengths_A": [5.944, 5.944, 5.944], "face": "(100)", "cells_in_the_ending": 1, "outer_planes_before_relaxing": "PbS, PbS at 3.0 Å", "on_the_relaxed_bare_face": "each element's outermost atom lies at a depth of 0.0 Å for Pb and 0.0 Å for S", "hse06_gap_eV": 0.3, "r2scan_rvv10_gap_without_spin_orbit_coupling_eV": 0.59, "spin_orbit_coupling_included": true, "bare_ionisation_energy_eV": 4.4, "bare_electron_affinity_eV": 4.1}, "film": {"formula": "CrO2", "space_group": "P4_2/mnm", "lattice_lengths_A": [4.406, 4.406, 2.914], "face": "(110)", "cells_in_the_ending": 1, "outer_planes_before_relaxing": "O, Cr₂O₂ at 1.2 Å, O at 2.5 Å", "on_the_relaxed_bare_face": "each element's outermost atom lies at a depth of 0.0 Å for O and 1.0 Å for Cr", "note": "The lattice lengths are the unstrained crystal's, and the bare levels the strained film's.", "bare_work_function_eV": 5.94}, "fit": "2 cells of CrO₂(110) on 2 of PbS(100), with [1-10] along [001], in 35.3 Å² and 80 atoms; the film is strained by +2.0% and −4.6% in the plane and +1.4% along its normal", "values": {"electron_barrier_eV": 0.42, "hole_barrier_eV": -0.12, "work_of_separation_J_per_m2": 0.65, "shortest_distance_across_A": 2.3, "interface_dipole_eV": 1.41}, "standard_errors": {"electron_barrier_eV": 0.2, "hole_barrier_eV": 0.2, "interface_dipole_eV": 0.2}, "definitions": {"electron_barrier_eV": "The substrate's conduction edge less the Fermi level.", "hole_barrier_eV": "The Fermi level less the substrate's valence edge.", "work_of_separation_J_per_m2": "The energy to part the interface into two relaxed slabs, with the film still strained.", "shortest_distance_across_A": "The shortest distance between an atom of the substrate and one of the film.", "interface_dipole_eV": "How far joining raises the film's levels against the substrate's, from where a common vacuum level puts them.", "standard_errors": "Rough allowances for tied endings, a field in a slab, charge in r²SCAN's bands or a semimetal's gap on the k-mesh. They aren't statistical, and leave out the method's own error."}, "search": ["the learned potential PET-MAD, with D3's dispersion, relaxed 32 placings, and has a work of separation of 0.89 J/m² for this one", "PbS ends, before relaxing and in one cell of its face, in PbS, PbS at 3.0 Å", "CrO₂ ends, before relaxing and in one cell of its face, in O, Cr₂O₂ at 1.2 Å, O at 2.5 Å", "the potential has no spin, and was given V in place of Cr", "in the search, magnetic CrO₂ kept its bulk's structure throughout"], "other_endings": [], "bonding": "shortest distance across 2.30 Å (O–Pb, the film's atom first); contacts within 1.17 times their covalent radii and 0.7 Å of both atoms' shortest: O–Pb 5.7 per nm² at 2.30–2.34 Å, Cr–S 2.8 per nm² at 2.56 Å", "magnetism": ["bulk CrO₂ is ferromagnetic, with 2.3 µB on Cr and 2.0 µB for each formula unit, which came lowest from 7 collinear starts in VASP's r²SCAN before it was relaxed, by 91 meV for each magnetic atom; longer and non-collinear orders weren't tried, and the real crystal's may differ", "in our DFT code's spheres, which differ from VASP's, its magnetic atoms nearest the interface have 1.6 to 2.2 µB on Cr, against 0.6 to 2.0 µB on Cr at the bare face; inside the slab they have 1.7 to 1.9 µB on Cr", "with spins started as in the bulk, the joined cell has 32.3 µB, and its parts 32.0"], "moments_of_the_structures_atoms_bohr_magnetons": [-0.0, -0.0, -0.0, -0.0, -0.0, -0.0, -0.0, -0.0, -0.0, -0.0, -0.0, -0.0, -0.0, -0.02, -0.01, -0.09, -0.0, -0.0, -0.0, -0.0, -0.0, -0.0, -0.0, -0.0, -0.0, -0.0, -0.0, -0.02, -0.02, -0.01, 0.0, -0.12, -0.36, 2.16, 1.62, -0.09, -0.09, -0.11, -0.1, 1.92, 1.71, -0.09, -0.1, -0.12, -0.09, 1.87, 1.73, -0.09, -0.09, -0.1, -0.14, 2.15, 1.77, -0.09, -0.07, -0.09, -0.36, 2.16, 1.62, -0.09, -0.09, -0.11, -0.1, 1.9, 1.71, -0.09, -0.1, -0.12, -0.12, 1.87, 1.73, -0.09, -0.09, -0.09, -0.12, 1.6, 1.78, -0.1, -0.07, -0.13], "structure": {"cell_A": [[4.203, 4.203, 0.0], [-4.203, 4.203, 0.0], [0.0, 0.0, 48.0]], "symbols": "Pb S Pb S Pb S Pb S Pb S Pb S Pb S Pb S Pb S Pb S Pb S Pb S Pb S Pb S Pb S Pb S O Cr Cr O O O O Cr Cr O O O O Cr Cr O O O O Cr Cr O O O O Cr Cr O O O O Cr Cr O O O O Cr Cr O O O O Cr Cr O O O", "substrate_atoms": 32, "positions_from_the_learned_potential_A": [[-2.1, 6.31, 6.57], [0.01, 0.01, 6.62], [-4.2, 4.2, 9.39], [-2.1, 6.3, 9.35], [2.1, 2.1, 12.5], [0.0, 0.0, 12.5], [0.0, 0.0, 15.47], [2.1, 2.1, 15.47], [2.1, 2.1, 18.44], [0.0, 0.0, 18.44], [0.0, 0.0, 21.42], [-2.1, 6.3, 21.42], [-2.02, 6.33, 24.27], [-0.08, 8.29, 24.28], [-3.69, 4.67, 27.32], [-1.04, 7.0, 28.23], [-2.1, 2.1, 6.57], [0.01, 4.21, 6.62], [0.0, 4.2, 9.39], [-2.1, 2.1, 9.35], [-2.1, 2.1, 12.5], [0.0, 4.2, 12.5], [-0.0, 4.2, 15.47], [-2.1, 2.1, 15.47], [2.1, 6.3, 18.44], [-0.0, 4.2, 18.44], [-0.0, 4.2, 21.42], [-2.1, 2.1, 21.42], [2.12, 6.25, 24.49], [-0.07, 4.29, 24.39], [0.09, 4.49, 27.5], [2.29, 6.11, 27.25], [-0.72, 7.27, 41.43], [-2.82, 5.17, 40.18], [0.33, 6.22, 40.18], [-2.6, 3.29, 40.18], [-0.94, 4.95, 40.18], [-0.72, 7.27, 38.94], [-2.82, 5.17, 38.27], [-0.72, 7.27, 37.02], [-1.77, 4.12, 37.02], [-0.5, 5.39, 37.02], [1.16, 7.05, 37.02], [-2.82, 5.17, 35.78], [-0.72, 7.27, 35.11], [-2.82, 5.17, 33.86], [0.33, 6.22, 33.86], [-2.6, 3.29, 33.86], [-0.94, 4.95, 33.86], [-0.72, 7.27, 32.61], [-2.82, 5.17, 31.95], [-0.72, 7.27, 30.7], [-1.77, 4.12, 30.7], [-0.5, 5.39, 30.7], [1.16, 7.05, 30.7], [-2.82, 5.17, 29.45], [1.38, 5.17, 41.43], [-0.72, 3.07, 40.18], [2.43, 4.12, 40.18], [-0.5, 1.19, 40.18], [1.16, 2.85, 40.18], [1.38, 5.17, 38.94], [-0.72, 3.07, 38.27], [1.38, 5.17, 37.02], [0.33, 2.02, 37.02], [1.6, 3.29, 37.02], [3.26, 4.95, 37.02], [-0.72, 3.07, 35.78], [1.38, 5.17, 35.11], [-0.72, 3.07, 33.86], [2.43, 4.12, 33.86], [-0.5, 1.19, 33.86], [1.16, 2.85, 33.86], [1.38, 5.17, 32.61], [-0.72, 3.07, 31.95], [1.38, 5.17, 30.7], [0.33, 2.02, 30.7], [1.6, 3.29, 30.7], [3.26, 4.95, 30.7], [-0.72, 3.07, 29.45]], "relaxed_positions_A": [[-2.1, 6.31, 6.57], [0.01, 0.01, 6.62], [-4.2, 4.2, 9.39], [-2.1, 6.3, 9.35], [2.1, 2.1, 12.5], [0.0, 0.0, 12.5], [0.0, 0.0, 15.47], [2.1, 2.1, 15.47], [2.1, 2.1, 18.44], [0.0, 0.0, 18.44], [0.0, 0.0, 21.42], [-2.1, 6.3, 21.42], [-1.99, 6.36, 24.3], [-0.04, 8.37, 24.25], [-3.82, 4.44, 27.42], [-1.38, 6.84, 28.17], [-2.1, 2.1, 6.57], [0.01, 4.21, 6.62], [0.0, 4.2, 9.39], [-2.1, 2.1, 9.35], [-2.1, 2.1, 12.5], [0.0, 4.2, 12.5], [0.0, 4.2, 15.47], [-2.1, 2.1, 15.47], [2.1, 6.3, 18.44], [0.0, 4.2, 18.44], [0.0, 4.2, 21.42], [-2.1, 2.1, 21.42], [2.18, 6.35, 24.41], [0.03, 4.28, 24.36], [0.08, 4.16, 27.74], [2.34, 6.51, 27.07], [-1.0, 7.17, 41.4], [-3.1, 5.07, 40.16], [0.05, 6.12, 40.16], [-2.88, 3.19, 40.16], [-1.22, 4.85, 40.16], [-1.0, 7.17, 38.91], [-3.1, 5.07, 38.24], [-1.0, 7.17, 36.99], [-2.05, 4.02, 36.99], [-0.78, 5.29, 36.99], [0.88, 6.95, 36.99], [-3.1, 5.07, 35.75], [-1.0, 7.17, 35.08], [-3.1, 5.07, 33.85], [0.04, 6.15, 33.9], [-2.87, 3.2, 33.89], [-1.22, 4.84, 33.83], [-0.97, 7.19, 32.63], [-3.16, 5.01, 31.97], [-1.05, 7.11, 30.7], [-2.08, 3.95, 30.72], [-0.77, 5.24, 30.78], [0.86, 6.83, 30.58], [-3.15, 5.0, 29.54], [1.11, 5.07, 41.4], [-1.0, 2.97, 40.16], [2.16, 4.02, 40.16], [-0.78, 1.09, 40.16], [0.88, 2.74, 40.16], [1.11, 5.07, 38.91], [-1.0, 2.97, 38.24], [1.11, 5.07, 36.99], [0.05, 1.92, 36.99], [1.33, 3.19, 36.99], [2.99, 4.85, 36.99], [-1.0, 2.97, 35.75], [1.11, 5.07, 35.08], [-1.0, 2.96, 33.86], [2.18, 4.0, 33.9], [-0.77, 1.09, 33.89], [0.88, 2.74, 33.83], [1.13, 5.09, 32.69], [-1.07, 2.89, 31.97], [1.07, 5.03, 30.97], [-0.0, 1.87, 30.72], [1.28, 3.19, 30.79], [2.87, 4.82, 30.58], [-0.93, 3.03, 29.53]], "largest_force_eV_per_A": 0.076}, "notes_on_the_results": {"warnings": ["Spin–orbit coupling may close or invert PbS's gap, so its edges may be out by a few tenths of an eV.", "The Fermi level has reached r²SCAN's own valence band, whose carriers hold it back, so the barriers are less sure. The edges are read just behind the relaxed atoms.", "A negative barrier's size isn't reliable, since the edges were corrected after the charge had settled, and the k-mesh misses the band's extremum. It means that there is little or no barrier, and that the other is about the gap.", "Of CrO₂'s 16 moments, 1 collapsed in its slab alone. No other order was tried, and the values belong to those states.", "The joined cell has rearranged, moving an atom of S in PbS by 1.2 Å, and another search could end elsewhere.", "The comparison with measurements had no search of the whole zone, and took every spin–orbit shift from r²SCAN, so it doesn't test how the edges of PbS are found here."]}, "run_times": ["structure search with the learned potential PET-MAD and D3 (80 atoms): 116 s on 16 vCPUs (AMD EPYC).", "r²SCAN+rVV10 potentials and edges of a bulk crystal in our DFT code (2 atoms): 5 s on 16 vCPUs (AMD EPYC).", "HSE06 band edges of a bulk crystal in our DFT code (2 atoms): 8 s on 16 vCPUs (AMD EPYC).", "r²SCAN+rVV10 relaxation of a slab in our DFT code, 6 runs (32 to 80 atoms): 35 to 1,800 s each on 16 vCPUs (AMD EPYC, Intel Xeon).", "r²SCAN+rVV10 single point of a slab in our DFT code (80 atoms): 191 s on 60 vCPUs (AMD EPYC).", "r²SCAN+rVV10 single point of a slab in our DFT code, 2 runs (32 to 48 atoms): 21 to 72 s each on 16 vCPUs (AMD EPYC).", "HSE06 band edges of PbS, at listed points and over the zone, in our DFT code (2 atoms): 9 s on 16 vCPUs (AMD EPYC).", "HSE06 band edges of PbS over the zone, without and with spin–orbit coupling, each started from r²SCAN, in our DFT code (2 atoms): 54 s on 16 vCPUs (Intel Xeon)."]}